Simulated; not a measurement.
{"formula": "BTe", "space_group": "R-3m", "property": "dielectric response", "method": {"name": "r²SCAN perturbation theory for the field, and r²SCAN+rVV10 finite displacements for the vibrations, at 0 K", "program": "dft", "known_error": "In our tests against measurements, in r²SCAN, electronic permittivities of main-group and closed-shell compounds were typically 4% too high (65 crystals), and static ones under 20 were 4% off (85, mostly measured at room temperature)."}, "notes": ["The indices and the reflectance, at normal incidence, hold well below the gap and above the vibrations, and the polarisability is by Clausius and Mossotti's relation. A single permittivity is a mean over directions, and the single index and the reflectance follow from the mean electronic permittivity. The principal indices are listed lowest first, and the birefringence is their spread.", "Tensors have x along a and y in the plane of a and b, and a Born tensor is that of the atom at its site's listed position, with a row for each direction of the field.", "The listed frequencies are harmonic, at Γ and transverse, with each degenerate set given once. Stability away from Γ wasn't calculated.", "The values leave out spin–orbit coupling.", "The remaining notes are on the crystal's structure and ground state.", "The gap in r²SCAN+rVV10 is typically 20 to 30% too narrow, by our tests.", "With spin–orbit coupling a gap in r²SCAN+rVV10 is usually too narrow, so it needn't be nearer the real one than the gap without."], "values": {"static_permittivity": 8.94, "electronic_permittivity": 8.83, "ionic_permittivity": 0.11, "refractive_index": 2.97, "principal_refractive_indices": [2.367, 3.232, 3.232], "birefringence": 0.865, "reflectance_below_the_gap": 0.246, "electronic_polarisability_Å3_per_formula_unit": 7.16, "static_permittivity_tensor": [[10.6, 0, 0], [0, 10.6, 0], [0, 0, 5.61]], "electronic_permittivity_tensor": [[10.4, 0, 0], [0, 10.4, 0], [0, 0, 5.6]], "born_charges_e": [{"site": "B", "mean": 0.37, "tensor": [[0.58, 0, 0], [0, 0.58, 0], [0, 0, -0.06]]}, {"site": "Te", "mean": -0.37, "tensor": [[-0.58, 0, 0], [0, -0.58, 0], [0, 0, 0.06]]}], "infrared_active_frequencies_cm-1": [487, 521], "permittivity_that_each_adds": [0.11, 0.0], "other_optical_frequencies_cm-1": [96, 151, 528, 1000], "highest_polar_longitudinal_frequency_cm-1": 521}, "structure": {"cell": {"a": 3.572, "c": 22.511}, "sites": [["B", "6c", 0, 0, 0.0372], ["Te", "6c", 0, 0, 0.2507]], "relaxed_in": "r²SCAN+rVV10", "starting_structure": "a guess, made by putting other elements into a known structure and scaling its cell"}, "ground_state": {"method": "r²SCAN+rVV10", "program": "dft", "energy_above_hull_meV_per_atom": 130, "magnetic_order": "none"}, "notes_on_the_results": {"notes": ["Of the 0.11 that the ions add to the mean permittivity, 0.11 comes from the vibration at 487 cm⁻¹ (kinetic energy 92% B). The polar vibrations' mean frequency, weighted by what each adds and taken over inverse squares, is 487 cm⁻¹.", "The lowest optical vibration's kinetic energy is 96% Te, and the highest one's 100% B.", "The structure's symmetry forbids piezoelectricity."]}, "run_times": {"this_property": ["r²SCAN+rVV10 finite-difference Γ-point phonons with their ground state (4 atoms, 242 k-points): 12 s on 16 vCPUs (Intel Xeon).", "r²SCAN DFPT permittivity and Born charges with their ground state (4 atoms, 242 k-points, 800-point k-mesh for the density and further k-points of its own for the field's response): 57 s on 4 vCPUs (AMD EPYC).", "Together these used 7.0 vCPU-minutes."]}}